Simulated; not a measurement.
{"material": "I4/mmm La₂BiO₂(103) on C2/c Ta₂O₅(110)", "family": "metals on semiconductors and insulators", "design": {"substrate": "Ta2O5", "film": "La2BiO2", "fit": 1}, "method": "One abrupt interface between two stoichiometric slabs in vacuum, at 0 K, with the film strained to the substrate. Indices are on the axes of each space group's standard setting. Each crystal was relaxed beforehand in r²SCAN+rVV10 in VASP. The learned potential PET-MAD ranked its faces and endings, and with D3 chose the arrangement, and but for magnetic metals and some other magnets set the film's thinning and inner displacements and each slab's far face, which DFT holds as they are. r²SCAN+rVV10 in our DFT code (PAW, 480 eV, dipole correction) relaxed up to 6 Å on each side of the interface, and the same atoms of each slab alone, for up to three pairs of endings. The values are those of the pair with the highest work of separation less the cost of its two cuts, which is the potential's less what the bare slabs gain in DFT. Band edges are those of the unstrained bulk crystals in HSE06, plus any spin–orbit shift from r²SCAN in VASP, lined up by the atoms' potentials in each slab's middle, and followed to the interface along any field there.", "check_against_measurements": {"summary": "The barriers were compared with published measurements on 249 pairs, whatever face was measured and with a pair's two barriers related by its measured gap, and were 0.45 eV off for electrons and 0.53 for holes (root mean square), with the largest misses on wide gaps. Their differences between two substrates under one metal beat predicting none, though for electrons only narrowly without the gaps of over 5 eV, but those between two metals on one substrate didn't: they were 0.44 eV off against 0.38, though 70% of those measured at 0.2 eV or more had the right sign. The works were compared with those of 62 pairs, mostly from liquid drops on ceramics or glass and then raised by 28% (the median by which the solid metals' calculated surface energies exceed their liquids' measured surface tensions), and were 0.76 J/m² too high on average, most of all on nitrides, SiC and diamond, and their differences were worse than predicting none (1.04 against 0.54 J/m²). The dipole is unchecked. Where two metals' barriers were calculated to differ by 0.65 eV or more, the measured difference was typically a third of that, so a ranking of metals is the calculation's, and may not hold in real contacts. The 25 electron barriers that were calculated at 0.6 eV or less, with 1.5 eV or more for holes, were 0.5 eV too low on average. About a fifth of the library was added after this comparison: most of its magnets, ordered alloys and semimetals, every crystal of over 24 atoms, and those with Pr, Nd or a noble gas. Eleven electron barriers with those metals, seven of them Cr's, were then 0.77 eV off, or 0.43 without Cr on BN, which was 2.2 eV too low. Three more were stopped unfinished.", "properties": {"electron barrier": {"bar": "missed, with an error in a change of substrate of 0.63 eV, against a bar of 0.40 and 1.31 for predicting no change", "least_change_taken_as_resolved": "0.65 eV"}, "hole barrier": {"bar": "missed, with an error in a change of substrate of 0.80 eV, against a bar of 0.40 and 1.71 for predicting no change", "least_change_taken_as_resolved": "0.8 eV"}}, "failed": {"a barrier's change between two metals on one substrate": "an error of 0.44 eV, against a bar of 0.40 and 0.38 for predicting no change", "work of separation": "an error in a change of 1.04 J/m², against a bar of 0.45 and 0.54 for predicting no change"}}, "known_limit": "Against measurements of liquid metals on crystals with a gap, this method's works of separation did worse than predicting no change. They are those of ideal, clean faces, and can be many times the measured ones, above all on diamond, SiC and nitrides. Our DFT code often warns that a k-mesh, which is shifted off Γ, lacks the crystal's symmetry. For 107 bulk crystals with that warning, the HSE06 gaps were within 0.1 eV of VASP's. Its effect on the slabs is untested.", "warnings": ["This is the B form of Ta₂O₅, which is made under pressure, and not the form of usual films.", "Nothing tests how far the two crystals would react in time, or whether this interface could be grown. Other faces, endings or oxygen contents can give very different values."], "substrate": {"formula": "Ta2O5", "space_group": "C2/c", "lattice_lengths_A": [12.798, 4.838, 5.511], "face": "(110)", "cells_in_the_ending": 1, "outer_planes_before_relaxing": "TaO₂, O₂ at 1.0 Å, TaO at 1.4 Å, TaO at 2.2 Å", "on_the_relaxed_bare_face": "each element's outermost atom lies at a depth of 0.0 Å for O and 0.6 Å for Ta", "hse06_gap_eV": 4.69, "r2scan_rvv10_gap_without_spin_orbit_coupling_eV": 3.68, "spin_orbit_coupling_included": true, "bare_ionisation_energy_eV": 7.62, "bare_electron_affinity_eV": 2.94}, "film": {"formula": "La2BiO2", "space_group": "I4/mmm", "lattice_lengths_A": [4.058, 4.058, 14.129], "face": "(103)", "cells_in_the_ending": 1, "outer_planes_before_relaxing": "O, La₂Bi at 0.8 Å, O at 1.5 Å", "on_the_relaxed_bare_face": "each element's outermost atom lies at a depth of 0.0 Å for O, 0.6 Å for Bi and 0.8 Å for La", "note": "The lattice lengths are the unstrained crystal's, and the bare levels the strained film's.", "bare_work_function_eV": 3.69}, "fit": "2 cells of La₂BiO₂(103) on 2 of Ta₂O₅(110), with [010] along [1-12], in 73.3 Å² and 152 atoms; the film is strained by +2.0% and −5.0% in the plane and +1.8% along its normal", "values": {"electron_barrier_eV": 0.71, "hole_barrier_eV": 3.98, "work_of_separation_J_per_m2": 1.29, "shortest_distance_across_A": 1.92, "interface_dipole_eV": 0.04}, "standard_errors": {}, "definitions": {"electron_barrier_eV": "The substrate's conduction edge less the Fermi level.", "hole_barrier_eV": "The Fermi level less the substrate's valence edge.", "work_of_separation_J_per_m2": "The energy to part the interface into two relaxed slabs, with the film still strained.", "shortest_distance_across_A": "The shortest distance between an atom of the substrate and one of the film.", "interface_dipole_eV": "How far joining raises the film's levels against the substrate's, from where a common vacuum level puts them."}, "search": ["the learned potential PET-MAD, with D3's dispersion, relaxed 32 placings, and has a work of separation of 1.43 J/m² for this one", "Ta₂O₅ ends, before relaxing and in one cell of its face, in TaO₂, O₂ at 1.0 Å, TaO at 1.4 Å, TaO at 2.2 Å", "La₂BiO₂ ends, before relaxing and in one cell of its face, in O, La₂Bi at 0.8 Å, O at 1.5 Å"], "other_endings": [], "bonding": "shortest distance across 1.92 Å (O–Ta, the film's atom first); contacts within 1.17 times their covalent radii and 0.7 Å of both atoms' shortest: O–Ta 1.4 per nm² at 1.92 Å, La–O 6.8 per nm² at 2.57–3.00 Å, Bi–Ta 1.4 per nm² at 3.01 Å", "structure": {"cell_A": [[3.926, 6.655, 0.0], [-7.096, 6.655, 0.0], [0.0, 0.0, 43.2]], "symbols": "O Ta O O O Ta O O Ta O O O Ta O O Ta O O O Ta O O Ta O O O Ta O O Ta O O O Ta O O Ta O O O Ta O O Ta O O O Ta O O Ta O O O Ta O O Ta O O O Ta O O Ta O O O Ta O O Ta O O O Ta O O Ta O O O Ta O O Ta O O O Ta O O Ta O O O Ta O O Ta O O O Ta O O Ta O O O Ta O O La Bi La O O La Bi La O O La Bi La O O La Bi La O O La Bi La O O La Bi La O O La Bi La O O La Bi La O", "substrate_atoms": 112, "positions_from_the_learned_potential_A": [[1.06, 6.51, 6.68], [-4.95, 8.28, 7.33], [-5.01, 10.1, 6.81], [-0.37, 3.93, 7.73], [0.43, 1.41, 7.83], [1.29, 5.0, 7.92], [-3.76, 8.42, 8.69], [2.85, 5.63, 8.77], [-0.53, 2.69, 9.15], [0.14, 5.96, 9.25], [1.29, 3.52, 9.58], [-3.08, 10.51, 10.31], [-3.01, 12.66, 10.29], [-0.12, 1.19, 10.39], [-4.53, 8.22, 11.31], [-4.9, 10.09, 11.36], [2.3, 5.55, 11.41], [-0.46, 5.79, 12.09], [0.66, 3.41, 12.35], [-4.19, 6.85, 12.58], [-3.68, 10.27, 12.86], [-2.66, 7.56, 13.33], [-0.57, 4.32, 13.61], [-5.41, 7.76, 13.84], [1.22, 5.38, 14.1], [-3.12, 12.29, 14.75], [0.15, 1.09, 14.87], [-0.21, 2.97, 14.92], [-4.55, 9.96, 15.78], [2.19, 5.18, 15.83], [-3.22, 7.29, 15.95], [-5.98, 7.55, 16.6], [0.66, 5.17, 16.86], [-4.19, 8.61, 17.08], [-3.68, 12.02, 17.37], [-2.66, 9.32, 17.84], [-0.57, 6.08, 18.12], [1.68, 2.86, 18.34], [-4.29, 7.14, 18.6], [0.02, 0.74, 19.29], [0.13, 2.86, 19.3], [-0.23, 4.72, 19.42], [2.46, 5.06, 20.35], [-3.32, 6.87, 20.34], [-3.24, 9.08, 20.42], [1.1, 2.72, 21.09], [-4.86, 6.89, 21.42], [-4.2, 10.25, 21.54], [-2.13, 7.25, 21.9], [-2.64, 11.12, 22.24], [-6.11, 7.92, 22.58], [1.91, 4.77, 23.08], [-4.34, 8.99, 23.02], [0.18, 2.64, 23.66], [0.2, 4.59, 23.62], [-0.41, 6.49, 24.06], [-4.45, 6.51, 6.68], [0.56, 8.28, 7.33], [-3.42, 3.45, 6.81], [-1.96, 10.58, 7.73], [-1.15, 8.06, 7.83], [-4.22, 5.0, 7.92], [1.75, 8.42, 8.69], [-2.66, 5.63, 8.77], [-2.11, 9.35, 9.15], [-5.38, 5.96, 9.25], [-0.29, 10.18, 9.58], [-1.5, 3.86, 10.31], [-1.42, 6.01, 10.29], [-1.7, 7.84, 10.39], [0.98, 8.22, 11.31], [-3.31, 3.44, 11.36], [-3.21, 5.55, 11.41], [-5.98, 5.79, 12.09], [-0.93, 10.07, 12.35], [1.32, 6.85, 12.58], [-2.1, 3.61, 12.86], [2.85, 7.56, 13.33], [-2.15, 10.97, 13.61], [0.1, 7.76, 13.84], [-4.29, 5.38, 14.1], [-1.53, 5.64, 14.75], [-1.43, 7.75, 14.87], [-1.79, 9.63, 14.92], [-2.96, 3.3, 15.78], [-3.32, 5.18, 15.83], [2.29, 7.29, 15.95], [-0.46, 7.55, 16.6], [-4.85, 5.17, 16.86], [1.32, 8.61, 17.08], [-2.1, 5.37, 17.37], [-1.07, 2.66, 17.84], [-6.08, 6.08, 18.12], [0.1, 9.52, 18.34], [1.22, 7.14, 18.6], [-1.55, 7.39, 19.3], [-1.44, 9.51, 19.33], [-1.81, 11.38, 19.43], [-3.04, 5.04, 20.43], [2.17, 6.91, 20.33], [-1.64, 2.42, 20.46], [-0.51, 9.42, 21.15], [0.63, 6.95, 21.41], [-2.58, 3.56, 21.67], [-0.55, 0.53, 21.88], [-1.0, 4.51, 22.2], [-0.56, 7.89, 22.65], [-3.46, 4.81, 23.21], [1.13, 8.96, 23.08], [-1.37, 9.32, 23.82], [-1.32, 11.42, 23.52], [-5.8, 6.59, 23.99], [-1.7, 11.06, 36.52], [-3.62, 12.21, 35.72], [-2.1, 2.18, 35.87], [-3.82, 5.58, 35.77], [-5.74, 6.73, 34.91], [3.07, 5.81, 33.44], [-0.85, 3.66, 32.67], [-0.54, 10.29, 32.66], [-6.15, 6.98, 32.54], [-0.99, 1.5, 31.8], [-1.38, 3.94, 30.35], [-3.25, 5.08, 29.46], [-3.15, 11.61, 29.26], [-1.43, 1.78, 29.48], [0.65, 9.56, 28.51], [-3.59, 5.25, 27.1], [-5.46, 6.6, 26.49], [2.19, 6.04, 26.79], [0.3, 9.75, 26.16], [-1.64, 11.16, 25.41], [-3.66, 7.73, 36.52], [-5.58, 8.88, 35.72], [-0.14, 5.51, 35.87], [-1.86, 8.91, 35.77], [-3.78, 10.06, 34.91], [1.11, 2.48, 33.44], [1.12, 6.98, 32.67], [-2.5, 6.96, 32.66], [-4.18, 10.31, 32.54], [0.97, 4.82, 31.8], [0.64, 7.33, 30.33], [-1.27, 8.48, 29.35], [-4.85, 8.58, 29.41], [0.44, 5.15, 29.54], [-1.47, 6.31, 28.64], [-1.43, 8.64, 26.92], [-3.57, 9.65, 25.17], [0.31, 3.64, 26.43], [-1.74, 6.48, 26.24], [-3.68, 7.55, 25.6]], "relaxed_positions_A": [[1.06, 6.51, 6.68], [-4.95, 8.28, 7.33], [-5.01, 10.1, 6.81], [-0.37, 3.93, 7.73], [0.43, 1.41, 7.83], [1.29, 5.0, 7.92], [-3.76, 8.42, 8.69], [2.85, 5.63, 8.77], [-0.53, 2.69, 9.15], [0.14, 5.96, 9.25], [1.29, 3.52, 9.58], [-3.08, 10.51, 10.31], [-3.01, 12.66, 10.29], [-0.12, 1.19, 10.39], [-4.53, 8.22, 11.31], [-4.9, 10.09, 11.36], [2.3, 5.55, 11.41], [-0.46, 5.79, 12.09], [0.66, 3.41, 12.35], [-4.19, 6.85, 12.58], [-3.68, 10.27, 12.86], [-2.66, 7.56, 13.33], [-0.57, 4.32, 13.61], [-5.41, 7.76, 13.84], [1.22, 5.38, 14.1], [-3.12, 12.29, 14.75], [0.15, 1.09, 14.87], [-0.21, 2.97, 14.92], [-4.55, 9.96, 15.78], [2.19, 5.18, 15.83], [-3.22, 7.29, 15.95], [-5.98, 7.55, 16.6], [0.66, 5.17, 16.86], [-4.19, 8.61, 17.08], [-3.68, 12.02, 17.37], [-2.66, 9.32, 17.84], [-0.57, 6.08, 18.12], [1.68, 2.86, 18.34], [-4.29, 7.14, 18.6], [0.03, 0.74, 19.25], [0.14, 2.86, 19.34], [-0.23, 4.73, 19.41], [2.44, 5.04, 20.37], [-3.3, 6.88, 20.36], [-3.23, 9.08, 20.43], [1.11, 2.71, 21.07], [-4.84, 6.92, 21.39], [-4.2, 10.24, 21.6], [-2.1, 7.23, 21.88], [-2.62, 11.13, 22.18], [-6.07, 7.9, 22.62], [1.9, 4.75, 23.11], [-4.35, 8.98, 23.05], [0.16, 2.61, 23.63], [0.19, 4.55, 23.66], [-0.37, 6.48, 24.08], [-4.45, 6.51, 6.68], [0.56, 8.28, 7.33], [-3.42, 3.45, 6.81], [-1.96, 10.58, 7.73], [-1.15, 8.06, 7.83], [-4.22, 5.0, 7.92], [1.75, 8.42, 8.69], [-2.66, 5.63, 8.77], [-2.11, 9.35, 9.15], [-5.38, 5.96, 9.25], [-0.29, 10.18, 9.58], [-1.5, 3.86, 10.31], [-1.42, 6.01, 10.29], [-1.7, 7.84, 10.39], [0.98, 8.22, 11.31], [-3.31, 3.44, 11.36], [-3.21, 5.55, 11.41], [-5.98, 5.79, 12.09], [-0.93, 10.07, 12.35], [1.32, 6.85, 12.58], [-2.1, 3.61, 12.86], [2.85, 7.56, 13.33], [-2.15, 10.97, 13.61], [0.1, 7.76, 13.84], [-4.29, 5.38, 14.1], [-1.53, 5.64, 14.75], [-1.43, 7.75, 14.87], [-1.79, 9.63, 14.92], [-2.96, 3.3, 15.78], [-3.32, 5.18, 15.83], [2.29, 7.29, 15.95], [-0.46, 7.55, 16.6], [-4.85, 5.17, 16.86], [1.32, 8.61, 17.08], [-2.1, 5.37, 17.37], [-1.07, 2.66, 17.84], [-6.08, 6.08, 18.12], [0.1, 9.52, 18.34], [1.22, 7.14, 18.6], [-1.53, 7.39, 19.27], [-1.43, 9.51, 19.37], [-1.81, 11.38, 19.41], [-3.03, 5.04, 20.4], [2.18, 6.89, 20.36], [-1.63, 2.42, 20.45], [-0.51, 9.41, 21.14], [0.64, 6.95, 21.41], [-2.57, 3.57, 21.67], [-0.51, 0.52, 21.84], [-1.02, 4.51, 22.24], [-0.54, 7.87, 22.7], [-3.51, 4.78, 23.15], [1.13, 8.94, 23.06], [-1.38, 9.29, 23.81], [-1.35, 11.33, 23.53], [-5.83, 6.53, 23.96], [-1.76, 11.07, 36.52], [-3.68, 12.22, 35.71], [-2.16, 2.19, 35.86], [-3.88, 5.6, 35.77], [-5.8, 6.74, 34.91], [3.01, 5.82, 33.43], [-0.91, 3.67, 32.67], [-0.6, 10.3, 32.66], [-6.21, 7.0, 32.54], [-1.05, 1.51, 31.8], [-1.42, 3.96, 30.34], [-3.3, 5.1, 29.5], [-3.16, 11.76, 29.23], [-1.47, 1.78, 29.48], [0.55, 9.56, 28.56], [-3.6, 5.24, 27.12], [-5.5, 6.6, 26.5], [2.2, 6.05, 26.81], [0.3, 9.75, 26.25], [-1.64, 11.14, 25.43], [-3.72, 7.74, 36.52], [-5.64, 8.89, 35.71], [-0.2, 5.52, 35.86], [-1.92, 8.92, 35.77], [-3.84, 10.07, 34.91], [1.05, 2.49, 33.43], [1.05, 7.0, 32.67], [-2.57, 6.97, 32.66], [-4.24, 10.32, 32.54], [0.91, 4.84, 31.8], [0.58, 7.33, 30.33], [-1.35, 8.48, 29.42], [-4.94, 8.5, 29.38], [0.42, 5.13, 29.53], [-1.5, 6.32, 28.65], [-1.57, 8.69, 26.91], [-3.52, 9.62, 25.56], [0.12, 3.45, 26.46], [-1.76, 6.45, 26.29], [-3.68, 7.48, 25.54]], "largest_force_eV_per_A": 0.079}, "run_times": ["structure search with the learned potential PET-MAD and D3 (152 atoms): 488 s on 16 vCPUs (AMD EPYC).", "r²SCAN+rVV10 potentials and edges of a bulk crystal in our DFT code (14 atoms): 9 s on 16 vCPUs (Intel Xeon).", "HSE06 band edges of a bulk crystal in our DFT code (14 atoms): 10 s on 16 vCPUs (AMD EPYC).", "r²SCAN+rVV10 relaxation of a slab in our DFT code, 3 runs (40 to 152 atoms): 38 to 766 s each on 16 vCPUs (Intel Xeon).", "r²SCAN+rVV10 single point of a slab in our DFT code, 3 runs (40 to 152 atoms): 105 to 335 s each on 16 vCPUs (Intel Xeon)."]}